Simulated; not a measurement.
{"formula": "AgIn3Se5", "space_group": "P1", "property": "Seebeck coefficient against doping and temperature", "of": {"carriers": "electrons"}, "method": {"name": "Boltzmann equation at a constant relaxation time, on r²SCAN's bands with spin–orbit coupling and without rVV10", "program": "The DFT code and BoltzTraP2 26.3.1", "known_error": "In our tests on 18 doped crystals with gaps under 1 eV in r²SCAN, it missed 76 measured coefficients by 24 μV/K in the median, and nine in ten by under 100."}, "notes": ["BoltzTraP2 interpolated the bands from 317 k-points that symmetry leaves distinct, and misses further points near the edges by about 2 meV.", "Each mass is that of one parabolic band with as many electrons and the same conductivity or Seebeck coefficient. Those are of the electrons alone, and count the undoped crystal's own among them.", "The values without an axis are for grains of all orientations side by side. In so low a symmetry the axes are the conductivity's principal ones, which are found anew at each doping and temperature.", "While one sign of carrier conducts, the coefficient depends on how the relaxation time changes with energy, and not on its length. The second set of values has scattering in proportion to the density of states, which in doped crystals missed measurements by more, nearly always falling short, and sometimes had the wrong sign.", "The highest power factor is sought among the dopings of 10¹⁷ to 10²¹ per cm³ that give the coefficient the carriers' own sign, and leave the Fermi level within 0.5 eV of the gap.", "Doping only moves the Fermi level in the static crystal's bands, which is crude at 10²¹ per cm³. Phonon drag and polarons are left out, and whether the crystal can be so doped or so heated isn't calculated.", "The remaining notes are on the crystal's structure and ground state.", "r²SCAN+rVV10 puts Cu's and Ag's filled d levels too high, so such a compound's gap is typically 0.6 to 1.1 eV too narrow, and can close."], "caution": "Some of these results are doubtful; see the notes after them.", "structure": {"cell": {"a": 5.833, "b": 7.163, "c": 7.208, "alpha": 80.8, "beta": 66.04, "gamma": 66.03}, "sites": [["Ag", "1a", 0, 0, 0], ["In", "1a", 0.3984, 0.7922, 0.3633], ["In", "1a", 0.5587, 0.1981, 0.5701], ["In", "1a", 0.7773, 0.5779, 0.789], ["Se", "1a", 0.1489, 0.3124, 0.9047], ["Se", "1a", 0.324, 0.6545, 0.0926], ["Se", "1a", 0.4916, 0.1216, 0.2652], ["Se", "1a", 0.7741, 0.4806, 0.4541], ["Se", "1a", 0.9285, 0.8963, 0.6819]], "relaxed_in": "r²SCAN+rVV10", "starting_structure": "a guess, made by putting other elements into another crystal's structure, and relaxing or resizing it with learned potentials"}, "values": {"net_doping_per_cm3": [1e+18, 1e+19, 1e+20, 1e+21], "seebeck_coefficient_microvolt_per_K": {"300 K": [-228, -81, -24, null], "600 K": [-321, -146, -48, null], "900 K": [-374, -196, -72, null]}, "seebeck_coefficient_with_scattering_by_density_of_states_microvolt_per_K": {"300 K": [-175, -42, -2, null], "600 K": [-259, -89, -5, null], "900 K": [-310, -129, -13, null]}, "seebeck_coefficient_by_axis_microvolt_per_K": {"best conducting": {"300 K": [-228, -80, -24, null], "600 K": [-320, -146, -48, null], "900 K": [-373, -196, -72, null]}, "second": {"300 K": [-228, -80, -24, null], "600 K": [-320, -145, -47, null], "900 K": [-373, -195, -71, null]}, "third": {"300 K": [-229, -81, -24, null], "600 K": [-322, -147, -49, null], "900 K": [-377, -197, -73, null]}}, "conductivity_over_relaxation_time_1e18_per_ohm_m_s": {"300 K": [0.21, 1.8, 11, null], "600 K": [0.19, 1.7, 11, null], "900 K": [0.17, 1.6, 11, null]}, "conductivity_over_relaxation_time_by_axis_1e18_per_ohm_m_s": {"best conducting": {"300 K": [0.22, 1.9, 12, null], "600 K": [0.2, 1.8, 12, null], "900 K": [0.18, 1.6, 11, null]}, "second": {"300 K": [0.22, 1.9, 12, null], "600 K": [0.2, 1.8, 11, null], "900 K": [0.18, 1.6, 11, null]}, "third": {"300 K": [0.19, 1.7, 10, null], "600 K": [0.17, 1.5, 10, null], "900 K": [0.16, 1.4, 9.9, null]}}, "undoped_seebeck_coefficient_microvolt_per_K": {"600 K": -541, "900 K": -377}, "undoped_seebeck_coefficient_with_scattering_by_density_of_states_microvolt_per_K": {"600 K": -714, "900 K": -464}, "undoped_seebeck_coefficient_by_axis_microvolt_per_K": {"best conducting": {"600 K": -428, "900 K": -313}, "second": {"600 K": -560, "900 K": -385}, "third": {"600 K": -668, "900 K": -451}}, "undoped_conductivity_over_relaxation_time_1e18_per_ohm_m_s": {"600 K": 0.00093, "900 K": 0.03}, "undoped_conductivity_over_relaxation_time_by_axis_1e18_per_ohm_m_s": {"best conducting": {"600 K": 0.0011, "900 K": 0.033}, "second": {"600 K": 0.00096, "900 K": 0.031}, "third": {"600 K": 0.00078, "900 K": 0.026}}, "undoped_carriers_of_each_sign_per_cm3": {"600 K": 4300000000000000.0, "900 K": 1.6e+17}, "fermi_level_above_the_conduction_band_bottom_eV": {"300 K": [0.01, 0.12, 0.44, null], "600 K": [-0.06, 0.1, 0.43, null], "900 K": [-0.14, 0.06, 0.41, null]}, "conductivity_mass_in_electron_masses": {"300 K": [0.13, 0.15, 0.25, null], "600 K": [0.15, 0.17, 0.25, null], "900 K": [0.17, 0.18, 0.26, null]}, "seebeck_mass_in_electron_masses": {"300 K": [0.12, 0.13, 0.17, null], "600 K": [0.13, 0.14, 0.17, null], "900 K": [0.14, 0.14, 0.18, null]}, "highest_power_factor_over_relaxation_time_1e10_W_per_m_K2_s": {"300 K": 1.3, "600 K": 3.6, "900 K": 6.5}, "doping_at_that_power_factor_per_cm3": {"300 K": 4e+18, "600 K": 1e+19, "900 K": 3e+19}, "seebeck_coefficient_at_that_power_factor_microvolt_per_K": {"300 K": -134, "600 K": -136, "900 K": -135}, "gap_of_these_bands_eV": 0.85}, "ground_state": {"method": "r²SCAN+rVV10", "program": "dft", "energy_above_hull_meV_per_atom": 1, "magnetic_order": "none"}, "notes_on_the_results": {"notes": ["The bands have a gap of 0.85 eV, against a gap of 0.91 eV without spin–orbit coupling.", "Within 0.3 eV of their bottom, the conduction bands have minima at Γ (one valley).", "The undoped values hang on the gap, and the coefficient above all on the assumption that electrons and holes have the same relaxation time. At 600 K they hold only for a perfect crystal, since a real one's defects can outnumber so few carriers. At 300 K the gap is too wide for the sums to give them.", "A null Seebeck coefficient at one doping is where the Fermi level would lie over 0.5 eV beyond the gap, which wasn't calculated."]}, "run_times": {"this_property": ["r²SCAN single point (9 atoms, 48 k-points): 26 s on 4 vCPUs (AMD EPYC).", "r²SCAN single point (9 atoms, 210 k-points): 21 s on 16 vCPUs (AMD EPYC).", "r²SCAN single point with band energies (9 atoms, 120 k-points, bands at 301 k-points): 38 s on 16 vCPUs (AMD EPYC).", "r²SCAN single point with band energies (9 atoms, 120 k-points, bands at 7 k-points): 48 s on 4 vCPUs (AMD EPYC).", "r²SCAN+SOC single point with band energies, 3 runs (9 atoms, 80 k-points): from 77 s (bands at 79 k-points) to 2.6 min (bands at 106 k-points) on 16 vCPUs (Intel Xeon), summing to 5.6 min.", "BoltzTraP2, band interpolation and Boltzmann transport (9 atoms, 10 bands, 317 irreducible k-points): 5 s on 4 vCPUs (AMD EPYC).", "BoltzTraP2, band interpolation and search for valleys (9 atoms, 10 bands, 317 irreducible k-points): 4 s on 4 vCPUs (AMD EPYC).", "Together these used 1.8 vCPU-hours."]}}